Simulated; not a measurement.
{"formula": "Ti3Mn3SiAs2", "space_group": "P-62m", "property": "magnetic ordering temperature, exchange couplings and magnons", "method": {"name": "r²SCAN linear response, with a classical Monte Carlo", "program": "The DFT code and UppASD 6.0.2"}, "notes": ["The spins are turned slightly, with all the electrons free to relax, and the energy is mapped on E = −Σ J e·e over pairs of unit vectors, so a positive J favours parallel spins.", "The model leaves out anisotropy, which can hold a collinear order against a small gain.", "The Curie–Weiss temperature is much rougher than an ordering temperature, and can have the wrong sign where couplings compete.", "A coupling's neighbours are the number of such pairs that an atom of its first site has, on average.", "The remaining notes are on the crystal's structure and ground state.", "r²SCAN can give a metal moments that are too large, or that the real one lacks, and can choose the wrong order.", "r²SCAN's large moments on Mn made several metals' volumes over 5% too large in our tests."], "caution": "Some of these results are doubtful; see the notes after them.", "values": {"curie_temperature_K": null, "mean_field_temperature_K": null, "curie_weiss_temperature_K": 201, "model_keeps_the_order": false, "magnon_bandwidth_meV": null, "mean_spins_with_what_they_induce_μB": {"Mn": 2.56}, "chief_couplings": [{"pair": "Mn–Mn", "distance_Å": 2.74, "neighbours": 2, "J_meV": -5.5}, {"pair": "Mn–Mn", "distance_Å": 3.63, "neighbours": 2, "J_meV": 14.1}, {"pair": "Mn–Mn", "distance_Å": 4.33, "neighbours": 4, "J_meV": 1.6}, {"pair": "Mn–Mn", "distance_Å": 4.55, "neighbours": 4, "J_meV": -2.2}, {"pair": "Mn–Mn", "distance_Å": 5.65, "neighbours": 8, "J_meV": 2.1}, {"pair": "Mn–Mn", "distance_Å": 7.43, "neighbours": 8, "J_meV": 1.6}, {"pair": "Mn–Mn", "distance_Å": 7.43, "neighbours": 4, "J_meV": 0.8}, {"pair": "Mn–Mn", "distance_Å": 7.77, "neighbours": 4, "J_meV": -2.6}]}, "structure": {"cell": {"a": 6.48, "c": 3.635}, "sites": [["Ti", "3f", 0.4128, 0, 0], ["Mn", "3g", 0.7556, 0, 0.5], ["Si", "1a", 0, 0, 0], ["As", "2d", "1/3", "2/3", 0.5]], "relaxed_in": "r²SCAN", "starting_structure": "a guess, made by putting other elements into another crystal's structure, and relaxing or resizing it with learned potentials"}, "ground_state": {"method": "r²SCAN", "program": "dft", "energy_above_hull_meV_per_atom": 0, "magnetic_order": "ferrimagnetic"}, "notes_on_the_results": {"notes": ["In this calculation it is a metal. The moment on Ti (0.58 μB) counts as induced, and not as a spin. Induced moments are by Hirshfeld's partitioning.", "All of one atom's couplings add up to: Mn +51.9 meV. The model fades them out between 12 and 24 Å, and each sum is of the faded ones, though the chief couplings are given whole.", "Cooled in UppASD, the model ends in a spiral or canted state, 4.4 meV per spin below this order. That gain is 14.6% of the cooled state's energy. In that state the Mn–Mn pairs at 2.74 Å that are parallel in this order have a mean cosine of −0.46, and the Mn–Mn pairs at 7.77 Å that are parallel in this order have a mean cosine of −0.46.", "In a classical Monte Carlo (UppASD) the cooled state orders at 139 K, against 238 K in mean field. Since that state isn't the collinear order that was calculated, neither of its temperatures is given as a value. Couplings from small turns may not hold so far from the calculated order, so they suggest only that turning some spins would lower it.", "The response is on a k-mesh of 896 points, with a smearing of 0.1 eV.", "A metal's distant couplings converge slowly. In our test on 142 metals of up to 16 atoms, by the force theorem, a k-mesh 1.5 times as fine, with the couplings faded out by 36 Å, changed the mean-field temperature by a median 1%. It changed those stiffnesses and magnon speeds that we would give as values by a median 3%, and one in ten by over 14%, and it reversed the order's stability against small turns in 9 of the metals."]}, "run_times": {"this_property": ["r²SCAN single point (9 atoms, 200 k-points, spin-polarised, light settings): 15 s on 4 vCPUs (AMD EPYC).", "r²SCAN single point with exchange couplings (9 atoms, 896 k-points, spin-polarised): 26 min on 60 vCPUs (Intel Xeon).", "UppASD, classical Heisenberg Monte Carlo temperature scan with the model's ground state (3 spins and 1,983 couplings per cell, supercells of some thousands of spins): 7.4 min on 4 vCPUs (AMD EPYC).", "Together these used 26 vCPU-hours."]}}